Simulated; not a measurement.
{"property": "segregation of a dopant, solute or vacancy to a planar fault", "host": "ZnO", "host_structure": "wurtzite", "fault": "I2 stacking fault on (0 0 0 1)", "guest": "Te on a site of O, neutral", "series": ["Guests on sites of O at the I2 stacking fault on (0 0 0 1) in wurtzite ZnO"], "definition": "A segregation energy is that of the cell with the guest at a site, less that with it at the reference, 12.7 Å from the fault's middle. A negative one means that the fault binds the guest. The record is for this charge alone, which needn't be the stable one.", "method": "r²SCAN, with plane waves and PAW, in a fixed periodic cell of 240 sites, in which the faults lie 26 Å apart and the guest 11.2 Å from its images. The learned potential PET-MAD, which knows no charge, relaxed 24 starts, with the guest or its neighbours pushed off each site. r²SCAN relaxed every atom, from each ideal site, shaken and without symmetry. The plane waves faded out smoothly about a cutoff of 540 eV, with Gaussian smearing of 0.01 eV, and energies are taken to zero width. The k-mesh was 2×2×1, shifted off Γ. The DFT code's search for lower electronic states ran on each final structure, and included magnetic ones. HSE06 and PBEsol repeated the main sites as single points on r²SCAN's structures, at 510 and 510 eV. The structures were scaled by 0.999 for PBEsol, which brings the pure host to that functional's own volume. There is no spin–orbit coupling, and no vibration or temperature. Neighbours are listed out to 2.40 Å, or to 1.22 times the nearest one's distance if that is more.", "known_errors": "No segregation energy has been checked against a measurement. Wider or longer cells moved ten guests' energies by 0.003 eV (3%) on average, and at most by 0.019. A search with about three times the starts, and harder shakes, changed one of 32 cases drawn at random by over 0.01 eV: an interstitial H, by 0.08. None of those guests had a lone pair.", "segregation_energy_on_the_site_nearest_the_fault's_middle_eV": {"r2SCAN": -0.168, "HSE06": -0.193, "PBEsol": -0.138}, "agreement": "The methods agree on the sign. They span 0.055, or 33% of their mean size.", "sites": [{"height_ang": -0.32, "segregation_energy_eV": {"r2SCAN": -0.168, "HSE06": -0.193, "PBEsol": -0.138}, "r2SCAN": {"without_the_guest": {"stacking": "cubic", "neighbours_ang": "3 Zn at 1.972, 1 Zn at 1.982", "bader_charge_e": -1.28}, "neighbours_ang": "3 Zn at 2.469, 1 Zn at 2.502", "move_off_the_site_ang": 0.05, "bader_charge_e": -0.64, "gap_on_a_mesh_that_misses_the_band_edges_eV": 1.5}}, {"height_ang": 2.3, "segregation_energy_eV": {"r2SCAN": -0.033, "HSE06": -0.049, "PBEsol": -0.022}, "r2SCAN": {"without_the_guest": {"stacking": "cubic", "neighbours_ang": "3 Zn at 1.972, 1 Zn at 1.982", "bader_charge_e": -1.29}, "neighbours_ang": "3 Zn at 2.471, 1 Zn at 2.483", "move_off_the_site_ang": 0.05, "bader_charge_e": -0.65, "gap_on_a_mesh_that_misses_the_band_edges_eV": 1.55}}, {"height_ang": -2.93, "segregation_energy_eV": {"r2SCAN": -0.109}, "r2SCAN": {"without_the_guest": {"stacking": "hexagonal", "neighbours_ang": "3 Zn at 1.972, 1 Zn at 1.977", "bader_charge_e": -1.29}, "neighbours_ang": "3 Zn at 2.471, 1 Zn at 2.501", "move_off_the_site_ang": 0.04, "bader_charge_e": -0.65, "gap_on_a_mesh_that_misses_the_band_edges_eV": 1.43}}, {"height_ang": 4.91, "segregation_energy_eV": {"r2SCAN": 0.026}, "r2SCAN": {"without_the_guest": {"stacking": "hexagonal", "neighbours_ang": "3 Zn at 1.971, 1 Zn at 1.977", "bader_charge_e": -1.29}, "neighbours_ang": "3 Zn at 2.473, 1 Zn at 2.483", "move_off_the_site_ang": 0.05, "bader_charge_e": -0.66, "gap_on_a_mesh_that_misses_the_band_edges_eV": 1.56}}, {"height_ang": -10.75, "segregation_energy_eV": {"r2SCAN": 0.0}, "r2SCAN": {"without_the_guest": {"stacking": "hexagonal", "neighbours_ang": "3 Zn at 1.971, 1 Zn at 1.977", "bader_charge_e": -1.29}, "neighbours_ang": "3 Zn at 2.473, 1 Zn at 2.501", "move_off_the_site_ang": 0.09, "bader_charge_e": -0.66, "gap_on_a_mesh_that_misses_the_band_edges_eV": 1.44}}, {"height_ang": 12.73, "role": "the reference", "stands_at_eV": 0.0, "r2SCAN": {"without_the_guest": {"stacking": "hexagonal", "neighbours_ang": "3 Zn at 1.971, 1 Zn at 1.977", "bader_charge_e": -1.29}, "neighbours_ang": "3 Zn at 2.473, 1 Zn at 2.501", "move_off_the_site_ang": 0.09, "bader_charge_e": -0.66, "gap_on_a_mesh_that_misses_the_band_edges_eV": 1.47}}], "change_in_the_fault's_energy_for_each_percent_of_those_sites_mJ_per_m2": {"about": "It's an estimate for dilute guests spread at random, with no segregation. One part sums the energies on the 4 atomic planes of O nearest the fault, and is uncertain by about 0.4, from the reference alone. The other is from the fault's own stress, as each per cent changes the lattice by +0.296%, taken as alike along all axes.", "r2SCAN": -1.3, "its_parts": {"from_the_sites": -5.0, "from_the_lattice": 3.7}}, "relaxation_volume_at_the_reference_from_the_cell's_pressure_r2SCAN_ang3": 21.0, "clean_fault_r2SCAN": {"energy_mJ_per_m2": 68.4, "expansion_along_the_normal_ang": 0.025, "volume_for_each_site_ang3": 11.82}, "perfect_crystal_r2SCAN": {"space_group": "P6_3mc (186)", "unstrained_cell_to_which_the_indices_refer": {"a_ang": 3.236, "b_ang": 3.236, "c_ang": 5.212, "alpha": 90.0, "beta": 90.0, "gamma": 120.0}, "bulk_modulus_at_fixed_shape_and_sites_GPa": 150, "unstrained_gap_eV": 1.26}, "structures_r2SCAN": {"about": "The atoms are those nearest the guest, in Å from it, with z along the fault's normal.", "cell_ang": [[9.707, -5.604, 0.0], [0.0, 11.208, 0.0], [-1.618, -0.934, 26.083]], "at_a_height_of_-0.32_ang": ["Te 0.000 0.000 0.000", "Zn 2.004 1.157 0.861", "Zn 0.000 -2.314 0.861", "Zn -2.004 1.157 0.861", "Zn 0.001 0.000 -2.502", "O -1.700 -0.982 -2.711", "O 0.001 1.965 -2.711", "O 1.702 -0.982 -2.711", "O 1.707 2.921 0.056", "O 3.383 0.018 0.056", "O -1.676 -2.938 0.056", "O 1.676 -2.938 0.056", "O -3.383 0.018 0.056", "O -1.707 2.920 0.056", "O 1.706 0.985 2.808", "O -0.001 -1.970 2.808", "O -1.707 0.985 2.808"], "at_the_reference": ["Te 0.000 0.000 0.000", "Zn -1.994 1.151 0.903", "Zn 0.000 -2.302 0.904", "Zn 1.993 1.151 0.904", "Zn 0.000 0.000 -2.501", "Zn 0.000 0.000 3.264", "O 1.701 0.982 -2.697", "O 0.000 -1.964 -2.697", "O -1.701 0.982 -2.697", "O 1.666 -2.937 0.092", "O 1.710 2.912 0.092", "O 3.377 0.025 0.092", "O -1.667 -2.938 0.092", "O -3.378 0.025 0.092", "O -1.711 2.912 0.092", "O 0.000 -1.951 2.835", "O -1.690 0.976 2.835", "O 1.690 0.976 2.835"]}, "run_times": ["r²SCAN relaxation of the perfect crystal, in the DFT code (4 atoms): 13 s on 8 vCPUs (AMD EPYC).", "r²SCAN relaxation of a fault, with single points of it and of the perfect crystal, in the DFT code (20 atoms): 61 s on 16 vCPUs (AMD EPYC).", "a search of a guest's sites and forms on the learned potential PET-MAD (240 atoms): 309 s on 16 vCPUs (AMD EPYC).", "r²SCAN runs of the wide cell without a guest, in the DFT code, 2 runs (240 atoms): 57 to 207 s each on 16 vCPUs (AMD EPYC, Intel Xeon).", "r²SCAN relaxation and single point of a guest at one site, in the DFT code, 6 runs (240 atoms): 551 to 2,267 s each on 16 vCPUs (AMD EPYC, Intel Xeon).", "HSE06 single points on r²SCAN's structures, in the DFT code (240 atoms): 3,340 s on 32 vCPUs (AMD EPYC 9755).", "PBEsol search for the perfect crystal's volume, in the DFT code (4 atoms): 4 s on 8 vCPUs (AMD EPYC).", "PBEsol single points on r²SCAN's structures, in the DFT code, 3 runs (240 atoms): 268 to 331 s each on 16 vCPUs (AMD EPYC 9755, Intel Xeon 6975P-C)."]}